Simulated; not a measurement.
{"formula": "Tl2InP2S7", "space_group": "C2/m", "property": "orbital make-up of the electronic states", "method": {"name": "r²SCAN+rVV10, with Löwdin's projections of the states", "program": "our DFT code", "known_error": "In our tests on 61 crystals, our DFT code and VASP agreed within 0.05 eV on a centre and 1 point on a share nine times in ten, but another choice of orbitals often changes a share by 10 to 60% of itself, and typically moves a centre by 0.1 eV, or by 0.3 for an early metal's d and 0.7 for a metal's p."}, "notes": ["Our DFT code projects the states on free atoms' orbitals, made orthogonal by Löwdin's method, and our own script averages over energy, so counts and shares are approximate.", "A shell's centre is the mean energy of the middle 80% of its filled states, over all its element's atoms, and its marks are the means around their 10% and 90% points. Its count includes its share of the bonds, so a formally empty shell has one too.", "Energies are from the valence-band top, and states are counted down to −17 eV. A shell may have gaps between its marks, so its centre is a mean and needn't be a level. Weight in a distant band can pull a mark far out, and the centre too.", "The shares of the highest filled and the lowest empty state are means over any states that are degenerate with them. Those within 0.3 eV can differ, since a flatter band nearby can outweigh that state.", "The rest of the states lies in shells that aren't named, such as most elements' outer s, or in no orbital, as between the atoms.", "These states are calculated without spin–orbit coupling, which would split In 5p and Tl 6p.", "The remaining notes are on the crystal's structure and ground state.", "The gap in r²SCAN+rVV10 is typically 20 to 30% too narrow, by our tests."], "values": {"filled_shells": {"Tl 6s": {"electrons_per_atom": 1.9, "centre_eV": -3.8, "lower_mark_eV": -5.6, "upper_mark_eV": -0.7}, "Tl 6p": {"electrons_per_atom": 0.9, "centre_eV": null, "lower_mark_eV": null, "upper_mark_eV": -0.9}, "In 5s": {"electrons_per_atom": 0.9, "centre_eV": -6.2, "lower_mark_eV": -12.6, "upper_mark_eV": -3.6}, "In 5p": {"electrons_per_atom": 1.6, "centre_eV": null, "lower_mark_eV": null, "upper_mark_eV": -1.8}, "P 3p": {"electrons_per_atom": 2.9, "centre_eV": null, "lower_mark_eV": null, "upper_mark_eV": -3.2}, "S 3p": {"electrons_per_atom": 4.5, "centre_eV": -2.36, "lower_mark_eV": -6.0, "upper_mark_eV": -0.4}}, "shares_within_0.3_eV_of_the_valence_band_top_percent": {"S 3p": 87, "Tl 6s": 8, "Tl 6p": 1, "P 3p": 1, "the rest": 2}, "shares_within_0.3_eV_of_the_conduction_band_bottom_percent": {"S 3p": 36, "In 5s": 29, "Tl 6p": 11, "P 3p": 5, "In 5p": 2, "Tl 6s": 1, "the rest": 17}, "shares_of_the_highest_filled_state_percent": {"S 3p": 91, "Tl 6s": 6, "Tl 6p": 1, "In 5p": 1, "the rest": 1}, "shares_of_the_lowest_empty_state_percent": {"S 3p": 35, "In 5s": 27, "Tl 6p": 11, "P 3p": 4, "In 5p": 2, "Tl 6s": 1, "the rest": 20}}, "structure": {"cell": {"a": 13.88, "b": 10.687, "c": 8.488, "beta": 109.22}, "sites": [["Tl", "8j", 0.1705, 0.2023, 0.643], ["In", "4g", 0, 0.3106, 0], ["P", "4i", 0.0645, 0, 0.9444], ["P", "4i", 0.3937, 0, 0.6742], ["S", "4i", 0.0064, 0, 0.6958], ["S", "4i", 0.2753, 0, 0.4628], ["S", "4i", 0.3554, 0, 0.8944], ["S", "8j", 0.0216, 0.3391, 0.3074], ["S", "8j", 0.1492, 0.1553, 0.0415]], "relaxed_in": "r²SCAN+rVV10", "starting_structure": "a guess, made by putting other elements into another crystal's structure, and relaxing or resizing it with learned potentials"}, "ground_state": {"method": "r²SCAN+rVV10", "program": "our DFT code", "energy_above_hull_meV_per_atom": 0, "magnetic_order": "none"}, "notes_on_the_results": {"notes": ["Part of Tl 6p lies far down, among the s bands, which pull its lower mark down to −13.5 eV, and can pull its centre too, which comes out at −4.10 eV, so neither is given as a value.", "Part of In 5p lies far down, among the s bands, which pull its lower mark down to −14.4 eV, and can pull its centre too, which comes out at −6.11 eV, so neither is given as a value.", "Part of P 3p lies far down, among the s bands, which pull its lower mark down to −13.0 eV, and can pull its centre too, which comes out at −7.26 eV, so neither is given as a value."]}, "run_times": {"this_property": ["Our DFT code, r²SCAN+rVV10 single point with density of states (24 atoms, 3×3×3 k-mesh, 7×7×7 k-mesh for the density of states): 78 s on 16 vCPUs (Intel Xeon)."]}}